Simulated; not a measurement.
{"formula": "Au4In3Si", "space_group": "Pmm2", "property": "plasma frequency and Fermi velocity", "method": {"name": "r²SCAN", "program": "The DFT code and BoltzTraP2 26.3.1", "known_error": "In our tests on 28 metals, its plasma frequencies missed the measured ones by 13% in the median and were mostly too high, most of all in the magnets Fe and FeSn, at 1.7 and 2.6 times the measured."}, "notes": ["BoltzTraP2 interpolated the bands from 4037 irreducible k-points. The sums over the Fermi surface are at 300 K, without spin–orbit coupling. The plasma frequency is Drude's, unscreened. All electrons are taken to have one mean free path λ, which isn't calculated. Correlations that make electrons heavier are left out."], "structure": {"cell": {"a": 3.657, "b": 4.16, "c": 10.579}, "sites": [["Au", "1a", 0, 0, 0], ["Au", "1b", 0, 0.5, 0.184], ["Au", "1c", 0.5, 0, 0.5204], ["Au", "1d", 0.5, 0.5, 0.7205], ["In", "1a", 0, 0, 0.7444], ["In", "1b", 0, 0.5, 0.4526], ["In", "1c", 0.5, 0, 0.2519], ["Si", "1d", 0.5, 0.5, 0.9621]], "relaxed_in": "r²SCAN", "starting_structure": "a guess, made by putting other elements into another crystal's structure, and relaxing or resizing it with learned potentials"}, "values": {"plasma_frequency_eV": 6.28, "rms_fermi_velocity_1e5_m_per_s": 10.1, "resistivity_times_mean_free_path_1e-16_ohm_m2": 13.1, "lowest_plasma_frequency_eV": 5.08, "highest_plasma_frequency_eV": 6.82, "resistivity_times_mean_free_path_along_best_axis_1e-16_ohm_m2": 11.2, "resistivity_times_mean_free_path_along_worst_axis_1e-16_ohm_m2": 19.2}, "ground_state": {"method": "r²SCAN", "program": "dft", "energy_above_hull_meV_per_atom": 106, "magnetic_order": "none"}, "notes_on_the_results": {"notes": ["The plasma frequency is 6.82 eV along a, 6.77 along b and 5.08 along c, with a root mean square of 6.28. On their own k-mesh, these sums have 0.30 states per eV and atom at the Fermi level.", "The resistivity times λ is 11.2 × 10⁻¹⁶ Ω m² along a, 11.5 along b and 19.2 along c, with a harmonic mean of 13.1."]}, "run_times": {"this_property": ["r²SCAN single point with band energies (8 atoms, 288 k-points, bands at 90 k-points): 65 s on 4 vCPUs (Intel Xeon).", "r²SCAN single point with band energies, 12 runs (8 atoms, 288 k-points): from 11 s (bands at 231 k-points) to 27 s (bands at 320 k-points) on 16 vCPUs, summing to 3.5 min.", "BoltzTraP2, band interpolation and Boltzmann transport, 4 runs (8 atoms): from 10 s (8 bands, 572 irreducible k-points) to 17 s (8 bands, 1,485 irreducible k-points) on 4 vCPUs (AMD EPYC), summing to 51 s.", "BoltzTraP2, band interpolation and Boltzmann transport (8 atoms, 8 bands, 4,037 irreducible k-points): 84 s on 32 vCPUs (AMD EPYC).", "Together these used 1.8 vCPU-hours."]}}